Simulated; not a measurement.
{"series": "Core-level shifts of the host's atoms around a guest on a site of In next to a vacancy of Ga in crystalline InGaZnO₄, with Ga and Zn ordered in rows", "what_changes": "the guest and the charge, and with them at times the shape or the kind of site", "about": "These values are gathered from the members' own records, and the series may have further members that aren't given here. A pair of members is compared in the methods that have both. The methods disagree on it if two put it in opposite orders, each by more than any stated margin, and it's otherwise too close to tell if one is within that margin. Signs are counted likewise. A percentage is null where the mean size is within the margin. Agreement between methods doesn't show that they're right.", "quantities": [{"quantity": "the O 1s shift of any O that is bonded to H, or else of the defect's own O, or else of the one whose bonds it changes most, or if our count of bonds finds none, of the one within 5.5 Å that has the largest initial-state shift, against its own site in the perfect crystal (or, if it's on none, the mean of the sites), in eV", "methods_and_checks": ["Each is a ΔSCF shift in VASP, with a whole core hole, on r²SCAN's structure in a cell of 168 sites, and is positive for a higher binding energy. A small v is a vacancy. This method missed its lab check: r²SCAN's shifts of hosts' atoms were a mean 56% off those measured for the same bonds at surfaces, at interfaces and in films, mostly too large at charged defects and too small at neutral ones, and its shifts of guests were 89% off. That of Si–H in silicon had the wrong sign, and no metal's line was checked."], "members": [{"member": "Hf_In–v_Ga(-2)", "note": "The O is on or near a site of its own, 2.0 Å from the nearest part of the defect, and has 1 Hf at 1.97 Å and 2 In at 2.12 to 2.15 Å. The site of In that holds Hf is of kind 2 of 2, which has 6 O at 2.15 to 2.21 Å in the perfect crystal.", "r²SCAN": -1.25, "HSE06": -1.27, "PBEsol": -1.2}, {"member": "Sn_In–v_Ga(-2)", "note": "The O is on or near a site of its own, 2.0 Å from the nearest part of the defect, and has 1 Sn at 2.03 Å and 2 In at 2.13 Å. The site of In that holds Sn is of kind 1 of 2, which has 6 O at 2.17 to 2.23 Å in the perfect crystal.", "r²SCAN": -1.07, "HSE06": -1.06, "PBEsol": -1.03}], "agreement": {"margin": 0.1, "all methods": {"on_each_member's_sign": {"agree": 2, "disagree": 0}, "on_each_pair's_order": {"agree": 1, "disagree": 0}}, "HSE06 against r²SCAN": {"on_each_member's_sign": {"agree": 2, "disagree": 0}, "on_each_pair's_order": {"agree": 1, "disagree": 0}, "mean_difference": -0.005, "mean_absolute_difference_as_percent_of_the_mean_size": 1.3, "mean_absolute_difference_in_changes_between_members_as_percent_of_their_mean_size": 16.7}, "PBEsol against r²SCAN": {"on_each_member's_sign": {"agree": 2, "disagree": 0}, "on_each_pair's_order": {"agree": 1, "disagree": 0}, "mean_difference": 0.045, "mean_absolute_difference_as_percent_of_the_mean_size": 3.9, "mean_absolute_difference_in_changes_between_members_as_percent_of_their_mean_size": 5.6}}}]}